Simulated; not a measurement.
{"formula": "Fr2TeCl4", "space_group": "I4/mmm", "property": "relaxed structure and formation energy", "method": {"name": "r²SCAN+rVV10", "program": "dft", "known_error": "On compounds with a large volume per atom in our tests, it missed measured formation enthalpies by 0.06 eV per atom and volumes by 1.7% on average."}, "notes": ["A learned potential took the relaxation's first steps, and DFT finished it. No distortion of lower symmetry was looked for, except any that an order of spins or orbitals brings, so the crystal may be unstable against one.", "The values with spin–orbit coupling rest on a further run, with no atom moved. All the others leave it out.", "The hull is built from a list of measured and predicted phases of these elements, in the same method. Most of those were relaxed by a learned potential and then loosely by DFT, which in a few left the potential's cell as it was.", "Our list of phases has no other structure of this formula, so none was compared.", "Nearly all the compounds of Fr from which the hull is built are copies of like elements' compounds, so a missing competing phase is likelier than usual.", "Francium has no stable isotope, so this crystal is radioactive.", "The gap of a halide in r²SCAN+rVV10 is typically 25 to 35% too narrow, by our tests."], "structure": {"cell": {"a": 7.61, "c": 9.507}, "sites": [["Fr", "4d", 0, 0.5, 0.25], ["Te", "2a", 0, 0, 0], ["Cl", "8h", 0.243, 0.243, 0]], "relaxed_in": "r²SCAN+rVV10", "before_relaxation": {"source": "a guess, made by putting other elements into another crystal's structure, with its cell estimated from like compounds, by learned potentials and a fit to DFT's volumes", "space_group": "I4/mmm", "cell": {"a": 7.814, "c": 9.433}, "sites": [["Fr", "4d", 0, 0.5, 0.25], ["Te", "2a", 0, 0, 0], ["Cl", "8h", 0.2408, 0.2408, 0]]}}, "values": {"formation_energy_eV_per_atom": -1.6, "energy_above_hull_meV_per_atom": 67, "band_gap_eV": 2.51, "gap_is_direct": false, "least_direct_gap_eV": 2.58, "density_g_per_cm3": 4.32, "volume_Å3_per_atom": 39.33, "magnetic_order": "none", "formation_energy_with_spin_orbit_eV_per_atom": -1.601, "band_gap_with_spin_orbit_eV": 2.5, "least_direct_gap_with_spin_orbit_eV": 2.57, "dimensions_of_bonding": 3, "is_polar": false, "nearest_neighbours_Å": {"Te–Cl": 2.62, "Fr–Cl": 3.59}, "neighbours": {"Fr": "8 Cl at 3.59 Å [distorted FrCl₈ cube]", "Te": "4 Cl at 2.62 Å [TeCl₄ square]", "Cl": "1 Te at 2.62 Å and 4 Fr at 3.59 Å"}, "lowest_mixture_of_other_formulas": [{"formula": "Fr2TeCl6", "space_group": "Fm-3m", "share_of_atoms": 0.643, "formation_energy_eV_per_atom": -1.587, "structure_is_by_analogy": true}, {"formula": "FrCl", "space_group": "Pm-3m", "share_of_atoms": 0.286, "formation_energy_eV_per_atom": -2.266, "structure_is_by_analogy": true}, {"formula": "Te", "share_of_atoms": 0.071}], "energy_above_that_mixture_meV_per_atom": 67}, "notes_on_the_results": {"notes": ["The formation energy is relative to bcc Fr (a calculated form, as the solid has never been made), trigonal Te and Cl₂ molecules.", "The relaxed crystal is itself among the listed phases, one built by analogy with a form of Cs₂TeCl₄.", "No moments survive from a start with parallel spins.", "The band gap is indirect, from the zone-boundary point k = (0, 0, 1) to a point near k = (0.51, 0, 0). The least direct gap lies at a point near k = (0.56, 0, 0). Here k is in the reciprocal axes of the conventional cell."]}, "run_times": {"relaxation_and_ground_state": ["The learned potential PET-MAD, first guess at the structure, which DFT may not use (7 atoms): 10 s on 4 vCPUs (Intel Xeon).", "r²SCAN+rVV10 single point, 2 runs (7 atoms): 27 s (3×3×3 k-mesh) and 68 s (45 k-points, spin-polarised) on 4 vCPUs (Intel Xeon).", "r²SCAN+rVV10 relaxation (7 atoms, 45 k-points, 7 steps): 2.4 min on 4 vCPUs (Intel Xeon).", "r²SCAN+rVV10 relaxation (7 atoms, 144 k-points, 2 steps): 23 s on 16 vCPUs (Intel Xeon).", "r²SCAN+rVV10 single point with band energies, 2 runs (7 atoms, 45 k-points): 25 s (bands at 11 k-points) and 36 s (bands at 38 k-points) on 4 vCPUs (Intel Xeon).", "r²SCAN+rVV10+SOC single point with band energies (7 atoms, 3×3×3 k-mesh, bands at 11 k-points): 36 s on 16 vCPUs (Intel Xeon).", "Together these used 36 vCPU-minutes."]}}